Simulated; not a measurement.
{"formula": "Ag5MgSbO6", "space_group": "P-31c", "property": "band gap", "method": {"name": "HSE06, without phonons or spin–orbit coupling, but for the values that name the coupling", "program": "dft", "known_error": "In our tests on 80 compounds of Cu or Ag, HSE06 missed the measured gap by 0.35 eV on average, and was usually too narrow."}, "notes": ["The change that spin–orbit coupling makes to the gap is from HSE06 made self-consistent with it."], "caution": "The crystal's structure or ground state is in some doubt; see the notes after the results.", "values": {"band_gap_eV": 1.13, "gap_type": "direct", "valence_top_at": "Γ", "conduction_bottom_at": "Γ", "least_direct_gap_eV": 1.13, "band_gap_with_spin_orbit_eV": 1.12, "least_direct_gap_with_spin_orbit_eV": 1.12}, "structure": {"cell": {"a": 5.649, "c": 12.541}, "sites": [["Ag", "4e", 0, 0, 0.1146], ["Ag", "6g", 0.5, 0, 0], ["Mg", "2c", "1/3", "2/3", 0.25], ["Sb", "2d", "2/3", "1/3", 0.25], ["O", "12i", 0.0147, 0.3981, 0.6615]], "relaxed_in": "r²SCAN", "starting_structure": "a guess, made by putting other elements into another crystal's structure, and relaxing or resizing it with learned potentials"}, "ground_state": {"method": "r²SCAN", "program": "dft", "energy_above_hull_meV_per_atom": 0, "band_gap_eV": 0.36, "band_gap_with_spin_orbit_eV": 0.36, "magnetic_order": "none"}, "notes_on_the_results": {"notes": ["The coupling changes the ground state's gap by at most a third, and on average narrows its direct gaps by under a third of the least one, so the bands are taken not to be inverted by it.", "The remaining notes are on the crystal's structure and ground state.", "The ground state's band edges weren't searched for again with spin–orbit coupling, so its gap with that may be too wide."]}, "run_times": {"this_property": ["HSE06 single point with band energies (26 atoms, 75 k-points, bands at 3 k-points): 67 s on 32 vCPUs (AMD EPYC).", "HSE06 single point with band energies (26 atoms, 12 k-points, bands at 2 k-points): 27 s on 16 vCPUs (AMD EPYC).", "HSE06 single point (26 atoms, 32 k-points): 31 s on 16 vCPUs (AMD EPYC).", "HSE06+SOC single point (26 atoms, 32 k-points): 3.2 min on 32 vCPUs (AMD EPYC).", "Together these used 2.5 vCPU-hours."]}}